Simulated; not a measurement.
{"formula": "Ba5Pt2GaO11", "space_group": "Pnma", "property": "band gap", "method": {"name": "HSE06, without phonons or spin–orbit coupling", "program": "dft", "known_error": "We have no test on such magnets, and in our tests on 44 magnetic insulators of 3d metals HSE06 missed the measured gap by 0.7 eV on average."}, "notes": ["HSE06 with spin–orbit coupling isn't set up here for magnets.", "Spin–orbit coupling, which is left out, may change this gap.", "The remaining notes are on the crystal's structure and ground state.", "Without a U, r²SCAN can turn an insulating oxide or halide with moments into a metal.", "r²SCAN can give a metal moments that are too large, or that the real one lacks, and can choose the wrong order."], "caution": "Some of these results are doubtful; see the notes after them.", "structure": {"cell": {"a": 19.091, "b": 5.807, "c": 11.153}, "sites": [["Ba", "4c", 0.0278, 0.25, 0.1037], ["Ba", "4c", 0.0685, 0.25, 0.4743], ["Ba", "4c", 0.2464, 0.25, 0.8767], ["Ba", "4c", 0.3292, 0.25, 0.5514], ["Ba", "4c", 0.3636, 0.25, 0.1945], ["Pt", "4c", 0.0672, 0.25, 0.795], ["Pt", "4c", 0.434, 0.25, 0.7987], ["Ga", "4c", 0.1923, 0.25, 0.2445], ["O", "4c", 0.1507, 0.25, 0.6907], ["O", "4c", 0.2327, 0.25, 0.0981], ["O", "4c", 0.2531, 0.25, 0.3676], ["O", "4c", 0.4082, 0.25, 0.9708], ["O", "4c", 0.4711, 0.25, 0.6245], ["O", "8d", 0.0135, 0.0237, 0.6823], ["O", "8d", 0.1014, 0.0151, 0.9053], ["O", "8d", 0.1374, 0.5094, 0.2568]], "relaxed_in": "r²SCAN", "starting_structure": "a guess, made by putting other elements into another crystal's structure, and relaxing or resizing it with learned potentials"}, "values": {"band_gap_eV": 0.76, "gap_type": "direct", "valence_top_at": "Γ", "conduction_bottom_at": "Γ", "least_direct_gap_eV": 0.76, "band_gap_with_spin_orbit_eV": null, "sizes_of_the_largest_moments_within_atomic_spheres_μB": {"Pt": 0.33, "O": 0.2}}, "ground_state": {"method": "r²SCAN", "program": "dft", "energy_above_hull_meV_per_atom": 1, "band_gap_eV": 0.0, "band_gap_with_spin_orbit_eV": 0.0, "magnetic_order": "ferromagnetic", "kind_of_order_is_decided_in_this_method": false}, "notes_on_the_results": {"notes": ["Both edges belong to the minority spin.", "HSE06 can hold up moments and open a false gap in a compound of a 4d or 5d metal that is really a metal, as many ruthenates and molybdates are.", "The structure was relaxed as a metal's, since r²SCAN leaves it no gap.", "The remaining notes are on the crystal's structure and ground state.", "The magnetic order is undecided, since the lowest states are too close to rank with confidence.", "The ground state's Fermi level lies about 0.1 eV below a gap of about 2.2 eV, with 4 holes between them for every 76 atoms.", "Spin–orbit coupling takes the ground state's largest spin moment from 0.23 to 0.07 μB."]}, "run_times": {"this_property": ["HSE06 single point with band energies, 2 runs (76 atoms, 4 k-points, spin-polarised): 3.2 min (bands at 3 k-points) and 5.2 min (bands at 5 k-points) on 32 vCPUs (Intel Xeon).", "PBEsol+U single point (76 atoms, 4 k-points, spin-polarised): 58 s on 4 vCPUs (Intel Xeon).", "HSE06 single point (76 atoms, 4 k-points, spin-polarised): 2.6 min on 32 vCPUs (Intel Xeon).", "Together these used 5.9 vCPU-hours."]}}